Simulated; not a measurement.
{"formula": "CeMgPdSi2", "space_group": "I-4m2", "property": "magnetic ground state among collinear orders", "method": {"name": "r²SCAN", "program": "dft", "known_error": "On compounds of Ce, Yb and the actinides in our tests, it told rightly whether a magnet has a net moment or is an antiferromagnet in 29 of 41, and gave moments to 30 of 43 that have no magnetic order. Its competing phases and elements may have used any of our builds. Put on one zero, their energies agreed within 0.13 meV per atom in nine of ten, but about one magnetic run in fifty ended in another state."}, "notes": ["The moments are spins alone, and a site's is that within a sphere whose radius is about 0.4 of its atom's shortest bond.", "r²SCAN leaves the 4f electron of trivalent Ce at the Fermi level, which can make an insulator a metal. A partly filled 4f shell has several states in r²SCAN, and a calculation can end in one that is up to 0.1 eV per atom above the lowest.", "r²SCAN can give a metal moments that are too large, or that the real one lacks, and can choose the wrong order.", "The moment on Ce is the spin alone, without the orbital moment, which opposes the spin and is usually larger."], "caution": "Some of these results are doubtful; see the notes after them.", "values": {"magnetic_order": "antiferromagnetic", "kind_of_order_is_decided_in_this_method": true, "net_moment_μB_per_formula_unit": 0.0, "site_moments_μB": {"Ce": [0.88, -0.88]}, "list_of_orders": [{"order": "the ground state's order (spins opposed in half of the Ce–Ce pairs at 4.15 Å and half at 6.18 Å)", "energy_meV_per_magnetic_atom": -5.5}, {"order": "spins opposed in all of the Ce–Ce pairs at 4.15 Å and half at 6.18 Å", "energy_meV_per_magnetic_atom": -3.7}, {"order": "spins opposed in none of the Ce–Ce pairs at 4.15 Å and all at 6.18 Å", "energy_meV_per_magnetic_atom": -2.1}, {"order": "parallel spins", "energy_meV_per_magnetic_atom": 0}]}, "structure": {"cell": {"a": 4.148, "c": 10.889}, "sites": [["Ce", "2a", 0, 0, 0], ["Mg", "2c", 0, 0.5, 0.25], ["Pd", "2d", 0, 0.5, 0.75], ["Si", "4e", 0, 0, 0.3918]], "relaxed_in": "r²SCAN", "starting_structure": "a guess, made by putting other elements into another crystal's structure, and relaxing or resizing it with learned potentials"}, "ground_state": {"method": "r²SCAN", "program": "dft", "energy_above_hull_meV_per_atom": 0}, "notes_on_the_results": {"notes": ["By their coarse meshes of k-points, the list's energies can be several meV off.", "Spins are opposed in half of the Ce–Ce pairs at 4.15 Å and in all at 5.87 Å. The spins form alternating (101) layers, 3.9 Å apart.", "This is the lowest state found from five collinear starts. The list's distances and energies, per Ce, are from rougher runs with fewer k-points, on the structure relaxed from parallel spins. With the full k-points, and relaxed only where that promised a gain, this state lies 7.0 meV per Ce below parallel spins. Relaxing this order promised next to no gain, so its structure is the one to which the parallel start relaxed. The list leaves out the state without moments, which lies at +222."]}}